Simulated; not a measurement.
{"series": "Adsorption of water and the alcohols, ROH, on GaN(0001), with H on three in four of the top Ga atoms", "what_changes": "the group R", "about": "These values are gathered from the members' own records, and the series may have further members that aren't given here. A pair of members is compared in the methods that have both. The methods disagree on it if two put it in opposite orders, each by more than any stated margin, and it's otherwise too close to tell if one is within that margin. Signs are counted likewise. A percentage is null where the mean size is within the margin. Agreement between methods doesn't show that they're right.", "quantities": [{"quantity": "adsorption energy, in eV", "methods_and_checks": ["Plane-wave PAW DFT, with one adsorbate in a periodic slab's cell. A learned potential proposed the poses, r²SCAN+rVV10 relaxed the best, and the other functionals took its lowest structure, which they relaxed again on metals and left as it was elsewhere, so another form may be lower in them. Each value is for the lowest structure found in which the adsorbate stays whole, counted from the clean slab and the free adsorbate, and is negative for binding. A member that reacted in every start, or in effect in its lowest structure, is missing. Reactions weren't searched for and no barrier was calculated, so a member with no remark on a lower product may be only metastable too. Members can also differ in their cell, as each one's coverage shows, and unlike surfaces in their slab's thickness and in how fully they're ended."], "members": [{"member": "H2O", "note": "1.0 per nm²; O bonded to the surface's Ga at 2.04 Å; its class is unchecked against measurements", "r²SCAN+rVV10": -1.41, "rev-vdW-DF2": -1.18, "RPBE-D3": -1.09, "HSE06-D3": -1.34, "ωB97M-V": -1.4}, {"member": "MeOH", "note": "1.0 per nm²; O bonded to the surface's Ga at 2.00 Å; its class is unchecked against measurements", "r²SCAN+rVV10": -1.53, "rev-vdW-DF2": -1.3, "RPBE-D3": -1.2, "HSE06-D3": -1.5, "ωB97M-V": -1.56}, {"member": "EtOH", "note": "1.0 per nm²; O bonded to the surface's Ga at 1.99 Å; its class is unchecked against measurements", "r²SCAN+rVV10": -1.61, "rev-vdW-DF2": -1.38, "RPBE-D3": -1.29, "HSE06-D3": -1.6, "ωB97M-V": -1.65}], "agreement": {"margin": 0.05, "all methods": {"on_each_member's_sign": {"agree": 3, "disagree": 0}, "on_each_pair's_order": {"agree": 3, "disagree": 0}}, "rev-vdW-DF2 against r²SCAN+rVV10": {"on_each_member's_sign": {"agree": 3, "disagree": 0}, "on_each_pair's_order": {"agree": 3, "disagree": 0}, "mean_difference": 0.23, "mean_absolute_difference_as_percent_of_the_mean_size": 15.2, "mean_absolute_difference_in_changes_between_members_as_percent_of_their_mean_size": 0.0}, "RPBE-D3 against r²SCAN+rVV10": {"on_each_member's_sign": {"agree": 3, "disagree": 0}, "on_each_pair's_order": {"agree": 3, "disagree": 0}, "mean_difference": 0.323, "mean_absolute_difference_as_percent_of_the_mean_size": 21.3, "mean_absolute_difference_in_changes_between_members_as_percent_of_their_mean_size": 5.0}, "HSE06-D3 against r²SCAN+rVV10": {"on_each_member's_sign": {"agree": 3, "disagree": 0}, "on_each_pair's_order": {"agree": 3, "disagree": 0}, "mean_difference": 0.0367, "mean_absolute_difference_as_percent_of_the_mean_size": 2.4, "mean_absolute_difference_in_changes_between_members_as_percent_of_their_mean_size": 30.0}, "ωB97M-V against r²SCAN+rVV10": {"on_each_member's_sign": {"agree": 3, "disagree": 0}, "on_each_pair's_order": {"agree": 3, "disagree": 0}, "mean_difference": -0.02, "mean_absolute_difference_as_percent_of_the_mean_size": 1.8, "mean_absolute_difference_in_changes_between_members_as_percent_of_their_mean_size": 25.0}}}]}